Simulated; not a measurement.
{"property": "how strain changes a point defect's energies", "host": "bixbyite Sc2O3", "formula": "Sc2O3", "defect": "a vacancy of O", "symbol": "v_O", "method": "Plane-wave PAW DFT, in a supercell of 160 sites with one k-point away from Γ, Gaussian smearing of 0.01 eV and no symmetry, at 0 K and without vibrations, dispersion or spin–orbit coupling. Each charge starts from its own lowest site, structure and spin, which a search of many sites, rebonded shapes and random moves had found in r²SCAN and HSE06, without strain and with an older build. HSE06 relaxed the atoms to 0.005 eV/Å without strain, and to 0.01 at each strain of the series. DD-r²SCAN and r²SCAN each moved the atoms again, without strain. Each method has its own lattice and elastic constants, and its cutoff's middle is 510 eV in HSE06, 570 eV in DD-r²SCAN and 570 eV in r²SCAN. DD-r²SCAN is a dielectric-dependent global hybrid on r²SCAN, whose 23.5% of exact exchange is the inverse of r²SCAN's optical permittivity. Each relaxed cell was searched for lower electronic states, with an open shell's net spin held. A strained one starts from the unstrained structure and magnetic order, so another form may come lower under strain. Dipoles come from the stress less the perfect supercell's, averaged over the defect's own symmetry. Charged formation energies have Kumagai and Oba's correction, with r²SCAN's static permittivity and its slope in the strain. Their dipoles take the band edge's own slope, in place of the program's estimated offset.", "known_error": "Against measurements, and as a share of their mean size, HSE06 missed the volumes of 12 dopants in Si, Ge, GaAs and diamond by 20% on average, the pressure shifts of 16 levels in Si, Ge, GaAs and InP by 19%, and the traceless dipoles of 6 defects in Si and diamond by 26%, with every clear sign right. Most of those levels' shifts are largely the band's own. No other host was checked, and so no oxide or nitride.", "definitions": "Strain and stress are positive in tension. The conventional cell's a lies along x and its b in the plane of x and y, and tensors are listed as xx, yy, zz, yz, xz and xy. The elastic dipole is minus the formation energy's slope in the strain, with the atoms' chemical potentials fixed. The relaxation volume is that energy's slope in the pressure, where 1 Å³ is 6.24 meV/GPa. It's the crystal's change of volume at a fixed number of sites. An atom's listed neighbours are only its nearest, and may leave out bonds that are over about a tenth longer. So these volumes and the series leave out the new site that a vacancy's atom may take elsewhere, which its formation volume and enthalpy would include. A charged defect's values depend on where its electrons go, and have the Fermi level tied to the valence band's top unless they name the conduction band. Where a strain splits either edge, dipoles and slopes take its mean, while the series takes the highest valence state and the lowest conduction one. Under biaxial strain the crystal is a film on the named plane with a free face, and under uniaxial stress a bar along the named direction with free sides, both by linear elasticity. Planes or directions that are alike in HSE06 are listed apart where another method tells them apart. They may be alike only by chance. Otherwise that method's state has less symmetry, or a slight distortion was averaged away in HSE06, and then which of them is singled out is arbitrary. Slopes are for the printed orientation under each equivalent plane or direction. The series takes at each sign the one that lowers the energy most, as if the defect could turn. Each charge is oriented and turned by itself, so the difference of two charges' printed slopes needn't be a level's. The values hold only for the printed form and its copies under the host's symmetry. Any form on an unlike site or along an unlike bond wasn't strained, though it can lie close in energy and have slopes of the other sign.", "notes": ["By the search it can also take the charge -1, at which it wasn't strained.", "All the methods share a supercell and k-point that needn't have the host's symmetry. Where an unpaired electron has nearly equal orbitals to choose from, that can pick one or turn the dipole."], "host_crystal": {"space_group": "Ia-3", "a_b_c_Å": {"HSE06": [9.825, 9.825, 9.825], "DD-r²SCAN": [9.799, 9.799, 9.799], "r²SCAN": [9.834, 9.834, 9.834]}, "volume_per_atom_Å3": {"HSE06": 11.85, "DD-r²SCAN": 11.76, "r²SCAN": 11.89}, "bulk_modulus_GPa": {"HSE06": 182, "DD-r²SCAN": 192, "r²SCAN": 182}, "elastic_constants_in_HSE06_GPa": {"C11": 292, "C12": 128, "C44": 95}, "band_gap_eV": {"HSE06": 5.71, "DD-r²SCAN": 6.73, "r²SCAN": 4.44}, "gap_under_pressure_meV_per_GPa": {"HSE06": 8.1, "DD-r²SCAN": 8.1, "r²SCAN": 8.3}, "dipole_to_add_per_unit_charge_for_the_conduction_band_in_HSE06_eV": [1.5, 1.5, 1.5, 0.0, 0.0, 0.0]}, "states": [{"charge": 2, "net_spin_μB": 0, "structure_in_HSE06": {"point_group_within_0.1_Å": "1", "in_words": "A site of O, which in the perfect crystal has 4 neighbours at a mean 2.12 Å, is empty, with 4 Sc at 2.30 to 2.41 Å from its middle.", "nearest_atoms_Å": ["Sc 1.18 1.04 -1.67", "Sc -1.53 -1.29 -1.24", "Sc -1.56 1.02 1.44", "Sc 0.81 -1.74 1.47"]}, "elastic_dipole_eV": {"HSE06": [3.8, 3.3, 3.5, -0.2, -0.1, -2.5], "DD-r²SCAN": [3.9, 3.3, 3.5, 0.0, 0.1, -2.6], "r²SCAN": [3.9, 3.4, 3.6, -0.1, 0.2, -2.6]}, "relaxation_volume_Å3": {"HSE06": 3.1, "DD-r²SCAN": 3.0, "r²SCAN": 3.2}, "relaxation_volume_with_the_Fermi_level_at_the_conduction_band_Å3": {"HSE06": 5.7, "DD-r²SCAN": 5.6, "r²SCAN": 5.8}, "slopes_of_the_formation_energy": {"meV_per_%_of_biaxial_strain": {"(0 0 1)": {"HSE06": -41, "DD-r²SCAN": -41, "r²SCAN": -40}, "(0 1 0)": {"HSE06": -45, "DD-r²SCAN": -45, "r²SCAN": -45}, "(1 0 0)": {"HSE06": -35, "DD-r²SCAN": -34, "r²SCAN": -35}}, "meV_per_%_of_strain_under_uniaxial_stress": {"[1 1 0]": {"HSE06": 16, "DD-r²SCAN": 17, "r²SCAN": 17}, "[1 -1 0]": {"HSE06": -47, "DD-r²SCAN": -48, "r²SCAN": -47}, "[1 0 -1]": {"HSE06": -18, "DD-r²SCAN": -16, "r²SCAN": -15}, "[1 0 1]": {"HSE06": -16, "DD-r²SCAN": -18, "r²SCAN": -20}, "[0 1 -1]": {"HSE06": -16, "DD-r²SCAN": -14, "r²SCAN": -14}, "[0 1 1]": {"HSE06": -10, "DD-r²SCAN": -13, "r²SCAN": -12}}}}, {"charge": 1, "net_spin_μB": 1, "structure_in_HSE06": {"point_group_within_0.04_Å": "1", "in_words": "A site of O, which in the perfect crystal has 4 neighbours at a mean 2.12 Å, is empty, with 4 Sc at 2.18 to 2.27 Å from its middle. The largest moments, in μB, are 0.20 on Sc, 0.20 on Sc, 0.18 on Sc and 0.16 on Sc.", "nearest_atoms_Å": ["Sc 1.59 -1.12 0.99", "Sc -1.37 1.48 0.99", "Sc 1.21 1.46 -1.23", "Sc -1.38 -0.76 -1.63"]}, "elastic_dipole_eV": {"HSE06": [0.6, 0.8, 0.8, 1.3, -0.2, 0.3], "DD-r²SCAN": [0.6, 0.7, 0.8, 1.4, -0.3, 0.4], "r²SCAN": [0.7, 0.9, 0.9, 1.4, -0.3, 0.4]}, "relaxation_volume_Å3": {"HSE06": 0.6, "DD-r²SCAN": 0.6, "r²SCAN": 0.7}, "relaxation_volume_with_the_Fermi_level_at_the_conduction_band_Å3": {"HSE06": 1.9, "DD-r²SCAN": 1.9, "r²SCAN": 2.0}, "slopes_of_the_formation_energy": {"meV_per_%_of_biaxial_strain": {"(0 0 1)": {"HSE06": -6, "DD-r²SCAN": -6, "r²SCAN": -7}, "(0 1 0)": {"HSE06": -8, "DD-r²SCAN": -7, "r²SCAN": -8}, "(1 0 0)": {"HSE06": -10, "DD-r²SCAN": -10, "r²SCAN": -12}}, "meV_per_%_of_strain_under_uniaxial_stress": {"[1 1 0]": {"HSE06": -6, "DD-r²SCAN": -8, "r²SCAN": -8}, "[1 -1 0]": {"HSE06": 1, "DD-r²SCAN": 3, "r²SCAN": 3}, "[1 0 -1]": {"HSE06": -5, "DD-r²SCAN": -6, "r²SCAN": -7}, "[1 0 1]": {"HSE06": -1, "DD-r²SCAN": 1, "r²SCAN": 0}, "[0 1 -1]": {"HSE06": 13, "DD-r²SCAN": 13, "r²SCAN": 13}, "[0 1 1]": {"HSE06": -21, "DD-r²SCAN": -21, "r²SCAN": -21}}}}, {"charge": 0, "net_spin_μB": 0, "structure_in_HSE06": {"point_group_within_0.1_Å": "1", "in_words": "A site of O, which in the perfect crystal has 4 neighbours at a mean 2.12 Å, is empty, with 4 Sc at 2.08 to 2.18 Å from its middle.", "nearest_atoms_Å": ["Sc 1.52 -1.07 0.94", "Sc -1.31 1.41 0.96", "Sc -1.31 -0.75 -1.55", "Sc 1.17 1.41 -1.19"]}, "elastic_dipole_eV": {"HSE06": [-0.2, 0.0, 0.6, 0.5, 0.0, 0.1], "DD-r²SCAN": [-0.2, 0.0, 0.7, 0.5, -0.1, 0.1], "r²SCAN": [-0.1, 0.1, 0.8, 0.5, -0.1, 0.1]}, "relaxation_volume_Å3": {"HSE06": 0.1, "DD-r²SCAN": 0.1, "r²SCAN": 0.2}, "slopes_of_the_formation_energy": {"meV_per_%_of_biaxial_strain": {"(0 0 1)": {"HSE06": 8, "DD-r²SCAN": 8, "r²SCAN": 7}, "(0 1 0)": {"HSE06": -5, "DD-r²SCAN": -5, "r²SCAN": -6}, "(1 0 0)": {"HSE06": -8, "DD-r²SCAN": -8, "r²SCAN": -10}}, "meV_per_%_of_strain_under_uniaxial_stress": {"[1 1 0]": {"HSE06": 2, "DD-r²SCAN": 1, "r²SCAN": 1}, "[1 -1 0], [0 1 -1]": {"HSE06": 4, "DD-r²SCAN": 4, "r²SCAN": 3}, "[1 0 -1]": {"HSE06": -2, "DD-r²SCAN": -3, "r²SCAN": -4}, "[1 0 1]": {"HSE06": -1, "DD-r²SCAN": -1, "r²SCAN": -1}, "[0 1 1]": {"HSE06": -9, "DD-r²SCAN": -10, "r²SCAN": -10}}}}], "levels": [{"transition": "(+2/+1)", "above_the_valence_band_eV": {"HSE06": 3.45, "DD-r²SCAN": 3.89, "r²SCAN": 2.67}, "growth_of_its_distance_from_the_valence_band_meV_per_GPa": {"HSE06": -16, "DD-r²SCAN": -15, "r²SCAN": -15}, "growth_of_its_distance_from_the_conduction_band_meV_per_GPa": {"HSE06": 24, "DD-r²SCAN": 23, "r²SCAN": 24}}, {"transition": "(+1/0)", "above_the_valence_band_eV": {"HSE06": 4.22, "DD-r²SCAN": 4.81, "r²SCAN": 3.49}, "growth_of_its_distance_from_the_valence_band_meV_per_GPa": {"HSE06": -3, "DD-r²SCAN": -3, "r²SCAN": -3}, "growth_of_its_distance_from_the_conduction_band_meV_per_GPa": {"HSE06": 11, "DD-r²SCAN": 11, "r²SCAN": 11}}], "agreement_of_the_methods": "Each of the defect's volumes and slopes has 3 methods. Of the 23 that aren't close to zero, they agree on every sign, and their range is a median 6% of the largest size. They agree on the order of the charges' volumes. With r²SCAN in a supercell of 320 sites with its own shape and k-point, the relaxation volume of the charge +2 is 3.2 Å³ against 3.2, which differs by 0% of the host's volume per atom. Its dipole's components change by up to 0.1 eV and its principal values by 0.1, of at most 6.2. With r²SCAN in a supercell of 320 sites with its own shape and k-point, the relaxation volume of the charge +1 is 0.8 Å³ against 0.7, which differs by 0% of the host's volume per atom. Its dipole's components change by up to 0.1 eV and its principal values by 0.1, of at most 2.3. With r²SCAN in a supercell of 320 sites with its own shape and k-point, the relaxation volume of the charge 0 is 0.3 Å³ against 0.2, which differs by 0% of the host's volume per atom. Its dipole's components change by up to 0.0 eV and its principal values by 0.1, of at most 1.1.", "series_in_HSE06": {"hydrostatic_pressure": {"volume_change_%": [-1.5, 0.0, 1.5], "pressure_GPa": [2.83, 0.0, -2.64], "band_gap_eV": [5.734, 5.712, 5.69], "charge_+2": {"change_in_formation_energy_meV": [51, 0, -57], "the_same_at_the_conduction_band_meV": [94, 0, -101], "mean_distance_from_an_empty_site_of_O_to_its_neighbours_Å": [2.337, 2.353, 2.369]}, "charge_+1": {"change_in_formation_energy_meV": [8, 0, -14], "the_same_at_the_conduction_band_meV": [30, 0, -36], "mean_distance_from_an_empty_site_of_O_to_its_neighbours_Å": [2.22, 2.238, 2.255]}, "charge_0": {"change_in_formation_energy_meV": [-1, 0, -5], "mean_distance_from_an_empty_site_of_O_to_its_neighbours_Å": [2.128, 2.144, 2.161]}, "(+2/+1)_above_the_valence_band_eV": [3.408, 3.452, 3.494], "(+1/0)_above_the_valence_band_eV": [4.215, 4.223, 4.232]}, "biaxial_strain_on_(0 0 1)_unless_another_is_named": {"strain_%": [-2.0, -1.0, 0.0, 1.0, 2.0], "stress_GPa": [-6.55, -3.17, 0.0, 2.97, 5.76], "volume_change_per_unit_strain": 1.13, "band_gap_eV": [5.673, 5.697, 5.712, 5.649, 5.582], "rise_of_the_valence_top_beyond_its_mean_slope_meV": [67, 31, 0, 46, 92], "charge_+2": {"plane": ["(1 0 0)", "(1 0 0)", null, "(0 1 0)", "(0 1 0)"], "change_in_formation_energy_meV": [168, 88, 0, 38, 60], "the_same_at_the_conduction_band_meV": [89, 57, 0, -89, -201], "mean_distance_from_an_empty_site_of_O_to_its_neighbours_Å": [2.325, 2.339, 2.353, 2.366, 2.38]}, "charge_+1": {"plane": ["(0 0 1)", "(0 0 1)", null, "(1 0 0)", "(1 0 0)"], "change_in_formation_energy_meV": [58, 32, 0, 29, 48], "the_same_at_the_conduction_band_meV": [18, 16, 0, -34, -82], "mean_distance_from_an_empty_site_of_O_to_its_neighbours_Å": [2.211, 2.224, 2.238, 2.247, 2.257]}, "charge_0": {"plane": ["(0 0 1)", "(0 0 1)", null, "(1 0 0)", "(1 0 0)"], "change_in_formation_energy_meV": [-34, -12, 0, -11, -29], "mean_distance_from_an_empty_site_of_O_to_its_neighbours_Å": [2.119, 2.131, 2.144, 2.153, 2.162]}, "(+2/+1)_above_the_valence_band_eV": [3.341, 3.395, 3.452, 3.443, 3.44], "(+1/0)_above_the_valence_band_eV": [4.132, 4.18, 4.223, 4.183, 4.146]}, "uniaxial_stress_along_[1 1 0]_unless_another_is_named": {"strain_%": [-1.0, 0.0, 1.0], "stress_GPa": [-2.39, 0.0, 2.29], "volume_change_per_unit_strain": 0.43, "band_gap_eV": [5.704, 5.712, 5.688], "rise_of_the_valence_top_beyond_its_mean_slope_meV": [15, 0, 18], "charge_+2": {"direction": ["[1 1 0]", null, "[1 -1 0]"], "change_in_formation_energy_meV": [9, 0, -15], "the_same_at_the_conduction_band_meV": [-8, 0, -63], "mean_distance_from_an_empty_site_of_O_to_its_neighbours_Å": [2.348, 2.353, 2.355]}, "charge_+1": {"direction": ["[0 1 -1]", null, "[0 1 1]"], "change_in_formation_energy_meV": [-1, 0, -5], "the_same_at_the_conduction_band_meV": [-9, 0, -29], "mean_distance_from_an_empty_site_of_O_to_its_neighbours_Å": [2.233, 2.238, 2.24]}, "charge_0": {"direction": ["[1 -1 0]", null, "[0 1 1]"], "change_in_formation_energy_meV": [-6, 0, -10], "mean_distance_from_an_empty_site_of_O_to_its_neighbours_Å": [2.135, 2.144, 2.147]}, "(+2/+1)_above_the_valence_band_eV": [3.442, 3.452, 3.461], "(+1/0)_above_the_valence_band_eV": [4.218, 4.223, 4.218]}}, "run_times": ["HSE06 relaxation and search for lower states of the perfect supercell, in the DFT code (160 atoms): 33 s on one H200.", "HSE06 relaxation and search for lower states, in the DFT code, 3 runs (159 atoms): 39 to 42 s each on one H200.", "HSE06 relaxations and searches for lower states under strain of the perfect supercell, in the DFT code, 8 runs (160 atoms): 65 to 115 s each on one H200.", "HSE06 relaxations and searches for lower states under strain, in the DFT code, 3 runs (159 atoms): 184 to 270 s each on one H200.", "DD-r²SCAN relaxation and search for lower states of the perfect supercell, in the DFT code (160 atoms): 51 s on one H200.", "DD-r²SCAN relaxation and search for lower states, in the DFT code, 3 runs (159 atoms): 57 to 65 s each on one H200.", "r²SCAN relaxation and search for lower states of the perfect supercell, in the DFT code (160 atoms): 311 s on 8 vCPUs (AMD EPYC).", "r²SCAN relaxation and search for lower states, in the DFT code, 3 runs (159 atoms): 321 to 783 s each on 8 vCPUs (AMD EPYC).", "r²SCAN relaxation and search for lower states of the perfect supercell, in the DFT code (320 atoms): 549 s on 32 vCPUs (AMD EPYC).", "r²SCAN relaxation and search for lower states, in the DFT code, 3 runs (319 atoms): 518 to 1,346 s each on 32 vCPUs (AMD EPYC)."]}